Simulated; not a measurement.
{"formula": "Al2SnS4", "space_group": "Cccm", "property": "orbital make-up of the electronic states", "method": {"name": "r²SCAN, with Löwdin's projections of the states", "program": "our DFT code", "known_error": "In our tests on 61 crystals, our DFT code and VASP agreed within 0.05 eV on a centre and 1 point on a share nine times in ten, but another choice of orbitals often changes a share by 10 to 60% of itself, and typically moves a centre by 0.1 eV, or by 0.3 for an early metal's d and 0.7 for a metal's p."}, "notes": ["Our DFT code projects the states on free atoms' orbitals, made orthogonal by Löwdin's method, and our own script averages over energy, so counts and shares are approximate.", "A shell's centre is the mean energy of the middle 80% of its filled states, over all its element's atoms, and its marks are the means around their 10% and 90% points. Its count includes its share of the bonds, so a formally empty shell has one too.", "Energies are from the valence-band top, and states are counted down to −17 eV. A shell may have gaps between its marks, so its centre is a mean and needn't be a level. Weight in a distant band can pull a mark far out, and the centre too.", "The shares of the highest filled and the lowest empty state are means over any states that are degenerate with them. Those within 0.3 eV can differ, since a flatter band nearby can outweigh that state.", "The rest of the states lies in shells that aren't named, such as most elements' outer s, or in no orbital, as between the atoms.", "These states are calculated without spin–orbit coupling, which would split Sn 5p.", "The remaining notes are on the crystal's structure and ground state.", "The gap in r²SCAN is typically 20 to 30% too narrow, by our tests."], "values": {"filled_shells": {"Al 3p": {"electrons_per_atom": 1.6, "centre_eV": null, "lower_mark_eV": null, "upper_mark_eV": -2.0}, "Sn 5s": {"electrons_per_atom": 1.9, "centre_eV": -5.16, "lower_mark_eV": -6.9, "upper_mark_eV": -0.7}, "Sn 5p": {"electrons_per_atom": 1.4, "centre_eV": null, "lower_mark_eV": null, "upper_mark_eV": -1.6}, "S 3p": {"electrons_per_atom": 4.7, "centre_eV": -2.6, "lower_mark_eV": -5.3, "upper_mark_eV": -1.0}}, "shares_within_0.3_eV_of_the_valence_band_top_percent": {"S 3p": 67, "Sn 5s": 28, "Al 3p": 2, "Sn 5p": 2, "the rest": 3}, "shares_within_0.3_eV_of_the_conduction_band_bottom_percent": {"Sn 5p": 72, "S 3p": 7, "Al 3p": 6, "the rest": 14}, "shares_of_the_highest_filled_state_percent": {"S 3p": 64, "Sn 5s": 33, "the rest": 2}, "shares_of_the_lowest_empty_state_percent": {"Sn 5p": 72, "Al 3p": 10, "the rest": 18}}, "structure": {"cell": {"a": 5.939, "b": 10.338, "c": 10.358}, "sites": [["Al", "8l", 0.0013, 0.2622, 0], ["Sn", "4a", 0, 0, 0.25], ["S", "8k", 0.25, 0.25, 0.1651], ["S", "8l", 0.2312, 0.9141, 0]], "relaxed_in": "r²SCAN", "starting_structure": "a guess, made by putting other elements into another crystal's structure, and relaxing or resizing it with learned potentials"}, "ground_state": {"method": "r²SCAN", "program": "our DFT code", "energy_above_hull_meV_per_atom": 38, "magnetic_order": "none"}, "notes_on_the_results": {"notes": ["Part of Al 3p lies far down, among the s bands, which pull its lower mark down to −13.0 eV, and can pull its centre too, which comes out at −6.91 eV, so neither is given as a value.", "Part of Sn 5p lies far down, among the s bands, which pull its lower mark down to −10.9 eV, and can pull its centre too, which comes out at −3.68 eV, so neither is given as a value."]}, "run_times": {"this_property": ["Our DFT code, r²SCAN single point with density of states (14 atoms, 75 k-points, 726-point k-mesh for the density of states): 18 s on 16 vCPUs (AMD EPYC)."]}}